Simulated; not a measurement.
{"step": "CH2NH* → CHNH* + H*", "face": "D0₂₃-ZrAl₃(110)", "method": "r²SCAN+rVV10 single points in two plane-wave PAW programs, our DFT code and VASP 6.6.1 (at 600 eV, mostly on its GW or hard potentials, with real-space projectors and from a rough start in RPBE), on a saddle and the minima on its two sides, as rev-vdW-DF2 made them from a learned potential's path. They share the slab of 84 atoms, the k-mesh and the smearing. Both values are without spin, so that they can be compared. rev-vdW-DF2 found no moment at the saddle, though r²SCAN may have a lower, magnetic state. The minima needn't be the lowest states of the reactants and products, and a star marks what is adsorbed. This tests the programs, and says nothing of the functional's own error.", "bonded": {"before": "C to 1 Al; N to 1 Al and 1 Zr", "top": "C to 1 Al and 1 Zr; H to 1 Al and 1 Zr; N to 1 Al and 1 Zr", "after": "C to 1 Al and 1 Zr; H to 2 Al and 1 Zr; N to 1 Al and 1 Zr"}, "top_above_the_minimum_before_it_eV": {"our DFT code": 0.801, "VASP": 0.796, "difference": "0.005 eV, 0.6% of their mean size"}, "top_above_the_minimum_after_it_eV": {"our DFT code": 0.2, "VASP": 0.204, "difference": "0.004 eV, 2.0% of their mean size"}, "run_times": ["r²SCAN+rVV10 single point on a slab in our DFT code, with a search for lower electronic states, 3 runs (89 atoms): 117 to 128 s each on 16 vCPUs (AMD EPYC)."]}